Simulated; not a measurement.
{"title": "S dissolved in TiC, between its sites and at its vacancies", "series": ["Light impurities in TiC, at C vacancies", "Light impurities in TiC, at Ti vacancies", "Light impurities in TiC, between the sites", "S in conducting carbides, at vacancies", "S in conducting carbides, between the sites"], "method": "Plane-wave PAW DFT in VASP 6.6.1, in a neutral periodic cell of the ideal crystal, of fixed size, with no spin–orbit coupling. The supercells have no spin, though PBEsol tested the guest's main structures for a moment. The learned potentials PET-OMat-S 1.0 and PET-MAD-S 1.6 proposed structures and shaped the optimiser's steps, and give none of the values. r²SCAN relaxed them with quicker settings: a coarse 2×2×2 k-mesh, a smearing of 0.2 eV, a cutoff of 400 eV, and softer PAW datasets, some with fewer semicore shells. Those also gave the guest's force constants, by central differences with the host held still. Its final energies are single points at 500 eV, with the recommended or harder datasets, on a 5×5×5 mesh in the coarse mesh's density (Harris's energy), extrapolated from a smearing of 0.1 eV to none. For those each structure was given any symmetry that it had within 0.1 Å, and stretched to those datasets' lattice, which was relaxed at 800 eV. r²SCAN+rVV10, PBEsol and RPBE gave single points at those structures on the coarse mesh, stretched to each one's own lattice (for r²SCAN+rVV10 only to first order, by the pressure), and take r²SCAN's correction for the mesh and its force constants. Each relaxed its own gases and elements.", "search": "Each potential relaxed the guest from starts all over the crystal and within 2.8 Å of each vacancy, and shook the lowest forms. Forms with a neighbour of another element in the vacancy, and the guest at that neighbour's site, were also sought. r²SCAN screened the unlike low ones by single points, and relaxed the likeliest. A lower form can be missed, and the guest meets no other defect or guest. Twenty random cases were searched again, harder and from another seed but with the same potentials. They gave no lower interstitial, and one trap that was 0.04 eV lower. ", "definitions": "A solution energy is that of putting one guest atom in the crystal, in the lowest form found, and is positive where that costs energy. It's static unless it has the zero-point energies, of the guest and the gas alone. At a vacancy the guest may take the empty site or lie beside it, and the removed atom joins its own pure element (diamond; hexagonal close-packed Ti), so those energies are lower in a crystal that is poor in that element, and the sites are not for one equilibrium. A binding energy is that gained when an interstitial guest meets a vacancy that is already there. A solubility is the guests per host atom in equilibrium with 1 bar of each named gas, for an ideal gas and guests that don't meet. Above about −2 it only says how far the guest's activity must fall for the solution to be dilute, and any compound that the guest forms with the host would cap it. Values at a temperature count the guest's own harmonic vibrations and its equivalent places, but not the host's vibrations, expansion, melting or changes of phase, which can be worth a decade or two. A relaxation volume is the defect's swelling of the crystal at a fixed shape: the rise in the cell's pressure times its volume, over the bulk modulus for an even scaling of the perfect crystal. A free crystal's can differ much where the crystal is anisotropic or its atoms shift under pressure, and a small one even in sign. The strain energy is roughly what the even swelling would release, and hasn't been taken off.", "known_errors": "We found no sound measurement for this sort of guest and host, so these values are unchecked. In tests, a still finer mesh moved solution and binding energies by up to 0.07 eV (6%) in eight cases, harder datasets at 600 eV by up to 0.04 eV (1%) in six, and a self-consistent density moved five solution energies by up to 0.03 eV (1%). Seventeen metals' vacancies were within 3% of a second program's. The fine mesh's own correction can be 0.6 eV (20 to 60%), so the other methods, which borrow it, aren't wholly independent. The cell's size wasn't tested. Relaxation volumes come from the coarse mesh, and were up to 12% off for five interstitials, and probably about 20% for copper's vacancy, though one doubtful test gave 50%.", "doubts": ["Some of these results are doubtful; see the notes after them."], "host": {"name": "TiC", "structure": "rock salt", "space_group": "Fm-3m (225)", "r²SCAN lattice constants, Å": [4.333, 4.333, 4.333], "r²SCAN bulk modulus, under a uniform stretch with no relaxation, GPa": 262, "supercell": "128 sites, about 12 Å or more from their images", "formation energy, eV per atom": {"r²SCAN": -1.03, "r²SCAN+rVV10": -1.05, "PBEsol": -0.92, "RPBE": -0.87}, "r²SCAN mean Bader charges, e": {"Ti": 1.76, "C": -1.76}}, "forms": {"as an interstitial": {"solution energy, eV": {"from S₂ gas": {"static": {"r²SCAN": 2.46, "r²SCAN+rVV10": 2.34, "PBEsol": 1.91, "RPBE": 2.56}, "with zero-point energies": {"r²SCAN": 2.52, "r²SCAN+rVV10": 2.39, "PBEsol": 1.97, "RPBE": 2.61}}, "from H₂S, leaving H₂": {"static": {"r²SCAN": 3.28, "r²SCAN+rVV10": 3.15, "PBEsol": 2.88, "RPBE": 3.33}, "with zero-point energies": {"r²SCAN": 3.22, "r²SCAN+rVV10": 3.1, "PBEsol": 2.82, "RPBE": 3.27}}}, "agreement": "r²SCAN, r²SCAN+rVV10, PBEsol and RPBE put the static solution energy from S₂ gas from 1.91 to 2.56 eV, a spread of 26% of r²SCAN's value.", "log₁₀ of the solubility in this form": {"under S₂": {"100 °C": {"r²SCAN": -38.0, "r²SCAN+rVV10": -36.3, "PBEsol": -30.6, "RPBE": -39.3}, "400 °C": {"r²SCAN": -22.9, "r²SCAN+rVV10": -22.0, "PBEsol": -18.8, "RPBE": -23.6}, "800 °C": {"r²SCAN": -15.8, "r²SCAN+rVV10": -15.2, "PBEsol": -13.3, "RPBE": -16.2}}, "under H₂S and H₂": {"100 °C": {"r²SCAN": -45.9, "r²SCAN+rVV10": -44.2, "PBEsol": -40.5, "RPBE": -46.6}, "400 °C": {"r²SCAN": -26.2, "r²SCAN+rVV10": -25.3, "PBEsol": -23.3, "RPBE": -26.6}, "800 °C": {"r²SCAN": -16.9, "r²SCAN+rVV10": -16.4, "PBEsol": -15.2, "RPBE": -17.2}}}, "r²SCAN's lowest form": {"form": "The guest is on a site of C, 0.04 Å from its centre. An atom of C (3.5 Å from the guest) lies off the sites, or shares one.", "guest's nearest atoms' distances, Å": {"Ti": [2.31, 2.31, 2.32, 2.32, 2.33, 2.34]}, "guest's Bader charge, e": -1.24, "guest's Bader volume, Å³": 16.1, "quanta of the guest's vibrations, meV": [51, 54, 54], "relaxation volume, Å³": 16.0, "strain energy of the fixed cell, eV": 0.16, "atoms around the guest (x y z from it, Å)": "Ti -2.31 0.02 -0.07; Ti -0.02 2.31 -0.07; Ti 0.00 -2.32 -0.03; Ti 2.32 0.00 -0.03; Ti 0.01 -0.01 -2.33; Ti 0.14 -0.14 2.33; C -2.08 0.18 2.23; C -0.18 2.08 2.23; C -2.17 -2.17 -0.02; C 2.17 2.17 -0.02; C 0.02 -2.21 2.15; C 2.21 -0.02 2.15; C 2.18 -2.18 -0.04; C -2.17 -0.01 -2.20; C 0.01 2.17 -2.20; C 0.01 -2.18 -2.20; C 2.18 -0.01 -2.20; C -2.20 2.20 -0.12"}, "other low forms": [{"static energy over that form, eV": {"r²SCAN": 0.09, "r²SCAN+rVV10": 0.11, "PBEsol": 0.25, "RPBE": 0.11}, "in r²SCAN": {"form": "The guest is on a site of C, 0.03 Å from its centre. An atom of C (3.0 Å from the guest) lies off the sites, or shares one.", "guest's nearest atoms' distances, Å": {"Ti": [2.33, 2.33, 2.33, 2.33, 2.33, 2.34], "C": [2.96, 2.96, 2.98]}, "guest's Bader charge, e": -1.23, "guest's Bader volume, Å³": 16.1, "quanta of the guest's vibrations, meV": [50, 52, 54], "relaxation volume, Å³": 17.7, "strain energy of the fixed cell, eV": 0.2, "atoms around the guest (x y z from it, Å)": "Ti -2.33 -0.10 0.01; Ti -0.01 -0.10 2.33; Ti 0.29 2.29 -0.29; Ti 0.01 -0.05 -2.33; Ti 2.33 -0.05 -0.01; Ti 0.01 -2.34 -0.01; C -0.13 2.15 2.04; C -2.04 2.15 0.13; C -1.08 2.56 1.08; C 2.17 -0.02 2.17; C -2.17 -0.02 -2.17; C -2.17 -2.20 0.00; C 0.00 -2.20 2.17; C 2.19 -0.04 -2.19; C 0.01 -2.20 -2.18; C 2.18 -2.20 -0.01; C -2.21 -0.06 2.21; C 2.27 2.14 -0.03; C 0.03 2.14 -2.27"}}]}, "at the C vacancy": {"lone vacancy's formation energy, eV": {"r²SCAN": 0.85, "r²SCAN+rVV10": 0.93, "PBEsol": 0.69, "RPBE": 0.52}, "solution energy, with the making of the vacancy, eV": {"from S₂ gas": {"static": {"r²SCAN": -0.89, "r²SCAN+rVV10": -1.06, "PBEsol": -1.12, "RPBE": -0.48}, "with zero-point energies": {"r²SCAN": -0.84, "r²SCAN+rVV10": -1.0, "PBEsol": -1.06, "RPBE": -0.42}}, "from H₂S, leaving H₂": {"static": {"r²SCAN": -0.07, "r²SCAN+rVV10": -0.24, "PBEsol": -0.15, "RPBE": 0.29}, "with zero-point energies": {"r²SCAN": -0.13, "r²SCAN+rVV10": -0.3, "PBEsol": -0.21, "RPBE": 0.24}}}, "binding energy, eV": {"static": {"r²SCAN": 4.21, "r²SCAN+rVV10": 4.33, "PBEsol": 3.72, "RPBE": 3.56}, "with zero-point energies": {"r²SCAN": 4.21, "r²SCAN+rVV10": 4.33, "PBEsol": 3.72, "RPBE": 3.56}}, "agreement": "r²SCAN, r²SCAN+rVV10, PBEsol and RPBE put the static binding energy from 3.56 to 4.33 eV, a spread of 18% of r²SCAN's value.", "log₁₀ of the vacancies per host atom that would trap half of the guests": {"100 °C": {"r²SCAN": -55.7, "r²SCAN+rVV10": -57.4, "PBEsol": -49.1, "RPBE": -47.0}, "400 °C": {"r²SCAN": -30.3, "r²SCAN+rVV10": -31.3, "PBEsol": -26.7, "RPBE": -25.5}, "800 °C": {"r²SCAN": -18.5, "r²SCAN+rVV10": -19.1, "PBEsol": -16.3, "RPBE": -15.5}}, "in r²SCAN": {"form": "The guest is on a site of C, 0.0 Å from its centre.", "guest's nearest atoms' distances, Å": {"Ti": [2.31, 2.31, 2.31, 2.31, 2.31, 2.31]}, "guest's Bader charge, e": -1.24, "guest's Bader volume, Å³": 16.0, "quanta of the guest's vibrations, meV": [54, 54, 54], "relaxation volume, Å³": 8.7, "strain energy of the fixed cell, eV": 0.05, "atoms around the guest (x y z from it, Å)": "Ti -2.31 0.00 0.00; Ti 0.00 -2.31 0.00; Ti 0.00 0.00 2.31; Ti 0.00 0.00 -2.31; Ti 0.00 2.31 0.00; Ti 2.31 0.00 0.00; C 0.00 2.18 2.18; C 0.00 -2.18 -2.18; C 2.18 0.00 2.18; C 2.18 -2.18 0.00; C -2.18 0.00 -2.18; C -2.18 2.18 0.00; C 2.18 2.18 0.00; C 2.18 0.00 -2.18; C 0.00 2.18 -2.18; C -2.18 -2.18 0.00; C -2.18 0.00 2.18; C 0.00 -2.18 2.18"}}, "at the Ti vacancy": {"lone vacancy's formation energy, eV": {"r²SCAN": 6.5, "r²SCAN+rVV10": 6.71, "PBEsol": 5.8, "RPBE": 5.32}, "solution energy, with the making of the vacancy, eV": {"from S₂ gas": {"static": {"r²SCAN": 5.26, "r²SCAN+rVV10": 5.2, "PBEsol": 4.39, "RPBE": 4.74}, "with zero-point energies": {"r²SCAN": 5.31, "r²SCAN+rVV10": 5.26, "PBEsol": 4.45, "RPBE": 4.79}}, "from H₂S, leaving H₂": {"static": {"r²SCAN": 6.08, "r²SCAN+rVV10": 6.02, "PBEsol": 5.36, "RPBE": 5.51}, "with zero-point energies": {"r²SCAN": 6.02, "r²SCAN+rVV10": 5.96, "PBEsol": 5.3, "RPBE": 5.46}}}, "binding energy, eV": {"static": {"r²SCAN": 3.71, "r²SCAN+rVV10": 3.84, "PBEsol": 3.32, "RPBE": 3.14}, "with zero-point energies": {"r²SCAN": 3.71, "r²SCAN+rVV10": 3.84, "PBEsol": 3.32, "RPBE": 3.14}}, "agreement": "r²SCAN, r²SCAN+rVV10, PBEsol and RPBE put the static binding energy from 3.14 to 3.84 eV, a spread of 19% of r²SCAN's value.", "log₁₀ of the vacancies per host atom that would trap half of the guests": {"100 °C": {"r²SCAN": -49.3, "r²SCAN+rVV10": -51.1, "PBEsol": -44.1, "RPBE": -41.6}, "400 °C": {"r²SCAN": -26.9, "r²SCAN+rVV10": -27.9, "PBEsol": -24.1, "RPBE": -22.7}, "800 °C": {"r²SCAN": -16.5, "r²SCAN+rVV10": -17.1, "PBEsol": -14.8, "RPBE": -13.9}}, "the lone vacancy, in r²SCAN": "Its lowest form found isn't the plain one. Sites with no atom of their own within 0.7 Å: Ti (0.0 Å from the emptied site), C (2.2 Å from the emptied site), C (2.2 Å from the emptied site). An atom of C (0.8 Å from the emptied site) lies off the sites, or shares one. An atom of C (0.8 Å from the emptied site) lies off the sites, or shares one.", "in r²SCAN": {"form": "The guest is on a site of C, 0.0 Å from its centre. Sites with no atom of their own within 0.7 Å: Ti (2.2 Å from the guest), C (4.3 Å from the guest). An atom of C (2.6 Å from the guest) lies off the sites, or shares one. An atom of C (2.6 Å from the guest) lies off the sites, or shares one.", "guest's nearest atoms' distances, Å": {"Ti": [2.29, 2.29, 2.29, 2.29, 2.31], "C": [2.59, 2.59, 2.95, 2.95, 2.95, 2.95]}, "guest's Bader charge, e": -1.1, "guest's Bader volume, Å³": 15.7, "quanta of the guest's vibrations, meV": [47, 56, 56], "relaxation volume, Å³": 6.6, "strain energy of the fixed cell, eV": 0.03, "atoms around the guest (x y z from it, Å)": "Ti 0.01 2.29 0.05; Ti 2.29 0.01 0.05; Ti -2.29 -0.01 0.05; Ti -0.01 -2.29 0.05; Ti 0.00 0.00 2.31; C -0.53 -0.53 -2.48; C 0.53 0.53 -2.48; C 1.94 0.06 -2.23; C 0.06 1.94 -2.23; C -0.06 -1.94 -2.23; C -1.94 -0.06 -2.23; C 2.17 -2.17 0.00; C -2.17 2.17 0.00; C 2.18 2.18 0.00; C -2.18 -2.18 0.00; C -2.18 0.00 2.18; C 0.00 -2.18 2.18; C 0.00 2.18 2.18; C 2.18 0.00 2.18"}}}, "notes_on_the_results": {"doubts": ["In the lowest interstitial at least one of the host's atoms has left its own site, which may take a high barrier. The values assume that such an atom stays near, though it may go off altogether and leave the guest with a vacancy. By the quicker settings, the guest in the undisturbed crystal lies about 3.9 eV higher, and would have a higher solution energy, a stronger binding to vacancies and perhaps a lower barrier, by up to that much."]}, "run_times": ["a perfect crystal, relaxed in r²SCAN in VASP, 4 runs (2 atoms): 58 to 251 s each on 32 vCPUs (AMD EPYC).", "a perfect crystal, relaxed in PBEsol in VASP, 3 runs (2 atoms): 49 to 151 s each on 32 vCPUs (AMD EPYC, Intel Xeon).", "a perfect crystal, relaxed in RPBE in VASP, 3 runs (2 atoms): 35 to 138 s each on 32 vCPUs (AMD EPYC, Intel Xeon).", "a perfect crystal, relaxed in r²SCAN+rVV10 in VASP, 3 runs (2 atoms): 68 to 262 s each on 32 vCPUs (AMD EPYC, Intel Xeon).", "a reference gas, relaxed in r²SCAN in VASP, with its vibrations, 3 runs (2 to 3 atoms): 197 to 384 s each on 16 vCPUs (AMD EPYC).", "a reference gas, relaxed in PBEsol in VASP, with its vibrations, 3 runs (2 to 3 atoms): 159 to 232 s each on 16 vCPUs (AMD EPYC).", "a reference gas, relaxed in RPBE in VASP, with its vibrations, 3 runs (2 to 3 atoms): 90 to 222 s each on 16 vCPUs (AMD EPYC, Intel Xeon).", "a reference gas, relaxed in r²SCAN+rVV10 in VASP, with its vibrations, 3 runs (2 to 3 atoms): 550 to 1,131 s each on 16 vCPUs (AMD EPYC, Intel Xeon).", "single points in r²SCAN and r²SCAN+rVV10 in VASP, with Bader charges by critic2, and r²SCAN's levels on the fine mesh, 10 runs (127 to 129 atoms): 2,370 to 7,783 s each on 32 vCPUs (AMD EPYC, Intel Xeon).", "a PBEsol single point in VASP, on the coarse mesh, 10 runs (127 to 129 atoms): 634 to 1,112 s each on 16 vCPUs (AMD EPYC, Intel Xeon).", "a RPBE single point in VASP, on the coarse mesh, 10 runs (127 to 129 atoms): 756 to 1,505 s each on 16 vCPUs (AMD EPYC, Intel Xeon).", "a search for forms and paths with the learned potential PET-OMat-S 1.0, which only proposes structures (129 atoms): 1,488 s on 8 vCPUs (Intel Xeon).", "a search for forms and paths with the learned potential PET-MAD-S 1.6, which only proposes structures (129 atoms): 3,205 s on 8 vCPUs (Intel Xeon).", "the choice of the next runs, with any further paths from the learned potential PET-OMat-S 1.0, 11 runs: 13 to 641 s each on 4 vCPUs (AMD EPYC, Intel Xeon).", "a r²SCAN single point in VASP, to screen a proposed structure, 99 runs (127 to 129 atoms): 460 to 1,508 s each on 16 vCPUs (AMD EPYC, Intel Xeon).", "a r²SCAN relaxation in VASP, with the guest's force constants, 5 runs (128 to 129 atoms): 2,083 to 4,173 s each on 32 vCPUs (AMD EPYC, Intel Xeon).", "a r²SCAN search for a saddle in VASP, with the guest's force constants and a descent to its ends, 3 runs (129 atoms): 5,363 to 13,403 s each on 32 vCPUs (AMD EPYC).", "PBEsol single points in VASP, with and without spin, 4 runs (128 to 129 atoms): 1,481 to 3,335 s each on 16 vCPUs (AMD EPYC).", "a search for single sites' forms with the learned potential PET-MAD-S 1.6, which only proposes structures, 2 runs (127 atoms): 496 to 520 s each on 4 vCPUs (AMD EPYC).", "a search for single sites' forms with the learned potential PET-OMat-S 1.0, which only proposes structures, 2 runs (127 atoms): 304 to 370 s each on 4 vCPUs (AMD EPYC).", "a r²SCAN relaxation in VASP, 2 runs (127 atoms): 1,000 to 1,546 s each on 32 vCPUs (AMD EPYC, Intel Xeon).", "a search for the guest's forms at a vacancy with the learned potential PET-OMat-S 1.0, which only proposes structures, 4 runs (128 atoms): 73 to 153 s each on 8 vCPUs (AMD EPYC, Intel Xeon).", "a search for the guest's forms at a vacancy with the learned potential PET-MAD-S 1.6, which only proposes structures, 2 runs (128 atoms): 146 to 268 s each on 8 vCPUs (Intel Xeon)."]}